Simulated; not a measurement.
{"property": "ideal shear strength", "host": "NbAl3", "host_structure": "D0₂₂", "load": "shear on (0 0 1) along [0 1 0]", "hydrostatic_pressure_GPa": 8, "series": ["The ideal strength of D0₂₂ NbAl3 in shear on (0 0 1) along [0 1 0], by pressure"], "definition": "The crystal's (0 0 1) planes, whose normal is z, are sheared evenly towards [0 1 0], which is x, with its atoms and the other five stresses relaxed. The pressure, which is negative in tension, is applied first and kept. Strains are from that state, and stresses are beyond it. The ideal strength is the first peak of the true stress against the engineering strain, along a path that keeps the cell's periodicity and the symmetry that the load leaves. It is an upper bound for a crystal with no defects, and real ones usually fail far below it.", "method": "r²SCAN, PBEsol and RPBE each relaxed the crystal and followed its own path, in VASP 6.6.1 (a patched build), in a cell of 4 atoms with 3,087 k-points and Methfessel–Paxton smearing of 0.2 eV. All values are from plane waves to 600 eV and the PAW datasets Nb_sv_GW and Al. Stresses were corrected for the basis's Pulay stress. An optimiser of ours relaxed whatever the load's symmetry leaves free, until what was left should change the stress by about 1% or 0.02 GPa, though a point, even the peak, can be some 6% high where the crystal is about to give way. The highest point was then nudged, within that symmetry, and relaxed again more tightly. A fall of under 2% or 0.12 GPa isn't counted as a peak. The peak is the highest calculated point, so its strain can be off by half a step, and its stress can be about 2% low. The runs had no spin, and at the highest stress a start from parallel moments found no lower state. r²SCAN's path was tested near its highest stress, and further back if it was unstable there. The test took the phonons by finite displacements (Phonopy), at the 8 wavevectors of a supercell of 32 atoms with 128 k-points, and long waves in every direction from the elastic constants under that stress. It misses instabilities at other wavevectors, and any that has healed by that strain. Wavevectors are in the conventional cell's reciprocal vectors. There is no spin–orbit coupling, zero-point motion or temperature.", "known_errors": "Values of this sort haven't been checked against measurements. In a sample of cases, a finer k-mesh with less smearing moved most peaks by under 1%, but several metals' by up to 7%. Where a curve pauses, the mesh can also decide whether that pause counts as the first peak, and so change the value severalfold. Single points in a second code, our DFT code, on the same structures gave most peak stresses within 2%, and all over 1 GPa within 6%. A metal's first slope is less certain than its peak. ", "peak_stress_GPa": {"r2SCAN": 25.8, "PBEsol": 23.8, "RPBE": 22.1}, "agreement": "The methods span 3.7 GPa, or 15% of their mean size.", "strain_at_the_peak_percent": {"r2SCAN": 31.5, "PBEsol": 31.5, "RPBE": 31.5}, "how_the_path_ends": {"r2SCAN, PBEsol and RPBE": "The stress passes through a smooth peak."}, "earlier_instability": "In r²SCAN the path becomes unstable at about 24.4% strain and 24.0 GPa, which is 93% of its highest stress, by a soft phonon at q = (0.5, 0.5, 0). Beyond that the crystal would leave this path. It may fail there, or turn into a less symmetric form that carries more, which wasn't followed.", "unstrained_crystal": {"space_group": "I4/mmm (139)", "conventional_cell_to_which_the_indices_refer": {"r2SCAN": {"a_ang": 3.767, "c_ang": 8.414}, "PBEsol": {"a_ang": 3.759, "c_ang": 8.408}, "RPBE": {"a_ang": 3.802, "c_ang": 8.501}}, "structure_r2SCAN": {"cell_ang": [[1.883, 1.883, 4.207], [-1.883, -1.883, 4.207], [1.883, -1.883, -4.207]], "atoms_ang": ["Nb 0.000 0.000 0.000", "Al 0.000 0.000 4.207", "Al 1.883 0.000 2.103", "Al 0.000 -1.883 2.103"]}}, "path_r2SCAN": {"columns": ["strain_percent", "stress_GPa", "enthalpy_meV_per_atom", "volume_change_percent", "strain_along_z_percent", "the_Nb–Al_bond_that_stretches_most_ang"], "rows": ["0.0 | 0.0 | 0.0 | 0.0 | 0.0 | 2.823", "1.4 | 1.9 | 1.2 | 0.0 | 0.0 | 2.845", "3.5 | 4.72 | 7.7 | 0.1 | 0.1 | 2.878", "7.0 | 9.23 | 30.5 | 0.4 | 0.4 | 2.94", "10.5 | 13.4 | 67.2 | 0.8 | 0.9 | 3.007", "14.0 | 17.1 | 116.4 | 1.5 | 1.6 | 3.082", "17.5 | 20.1 | 176.2 | 2.2 | 2.4 | 3.16", "21.0 | 22.3 | 243.6 | 3.1 | 3.4 | 3.242", "24.5 | 24.0 | 316.4 | 4.0 | 4.5 | 3.327", "28.0 | 25.2 | 392.6 | 5.0 | 5.6 | 3.417", "31.5 | 25.8 | 469.7 | 6.0 | 6.7 | 3.511", "35.0 | 25.7 | 546.8 | 7.1 | 7.9 | 3.607"]}, "tests_of_stability_r2SCAN": {"columns": ["strain_percent", "lowest_phonon", "stiffness_of_the_softest_long_wave_GPa"], "rows": ["17.5 | 3.08 THz at q = (0.5, 0.5, 0) | 46.1", "24.5 | 0.45i THz at q = (0.5, 0.5, 0) | 20.7", "28.0 | 2.07i THz at q = (0.5, 0.5, 0) | 9.7"]}, "path_PBEsol_strain_percent_and_stress_GPa": "0.0 0.0; 1.4 1.8; 3.5 4.49; 7.0 8.77; 10.5 12.7; 14.0 16.1; 17.5 18.8; 21.0 21.0; 24.5 22.5; 28.0 23.6; 31.5 23.8; 35.0 23.1", "path_RPBE_strain_percent_and_stress_GPa": "0.0 0.0; 1.4 1.68; 3.5 4.17; 7.0 8.15; 10.5 11.8; 14.0 15.0; 17.5 17.5; 21.0 19.4; 24.5 20.9; 28.0 21.8; 31.5 22.1; 35.0 21.4", "at_the_highest_stress_r2SCAN": {"space_group": "C2/m (12)", "stresses_xx_yy_zz_yz_xz_xy_GPa_tension_positive": [0.03, 0.0, 0.01, 0.0, 25.8, 0.0], "bonds_in_the_cell_with_their_lengths_unstrained_and_here_ang": ["2 Nb–Al: 2.82 to 3.51", "2 Al–Al: 2.82 to 3.38", "4 Al–Al: 2.82 to 3.00", "4 Nb–Al: 2.82 to 2.91", "2 Al–Al: 2.66 to 2.73", "4 Nb–Al: 2.66 to 2.66", "2 Al–Al: 2.66 to 2.59", "2 Nb–Al: 2.82 to 2.60", "2 Al–Al: 2.82 to 2.58"], "structure": {"cell_ang": [[3.278, 1.806, 4.488], [-0.628, -1.806, 4.488], [0.628, -1.806, -4.488]], "atoms_ang": ["Nb 0.000 0.000 0.000", "Al 1.325 0.000 4.488", "Al 2.664 0.000 2.287", "Al 0.614 -1.806 2.202"]}}, "run_times": ["r²SCAN relaxation of the crystal, in VASP, 2 runs (4 atoms): 488 to 722 s each on 16 vCPUs (AMD EPYC, Intel Xeon).", "r²SCAN relaxations along the path, in VASP, 4 runs (4 atoms): 622 to 1,451 s each on 16 vCPUs (AMD EPYC, Intel Xeon).", "r²SCAN single point at the peak, and a trial of moments, in VASP (4 atoms): 833 s on 16 vCPUs (Intel Xeon).", "r²SCAN phonons and stiffness of the unstrained crystal, in VASP (32 atoms): 5,126 s on 32 vCPUs (AMD EPYC).", "r²SCAN phonons and stiffness of the strained crystal, in VASP, 3 runs (32 atoms): 6,853 to 8,376 s each on 32 vCPUs (AMD EPYC, Intel Xeon).", "PBEsol relaxation of the crystal, in VASP (4 atoms): 117 s on 16 vCPUs (AMD EPYC).", "PBEsol relaxations along the path, in VASP (4 atoms): 1,268 s on 16 vCPUs (AMD EPYC).", "RPBE relaxation of the crystal, in VASP (4 atoms): 114 s on 16 vCPUs (AMD EPYC).", "RPBE relaxations along the path, in VASP (4 atoms): 1,243 s on 16 vCPUs (AMD EPYC)."]}